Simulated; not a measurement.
{"formula": "La3GdCu2O8", "space_group": "P4mm", "property": "magnetic ground state among collinear orders", "method": {"name": "r²SCAN", "program": "dft", "known_error": "On compounds whose moments are Gd's in our tests, it told rightly whether a magnet has a net moment or is an antiferromagnet in 74 of 88, and gave a net moment to 14 of the 68 antiferromagnets. Its competing phases and elements may have used any of our builds. Put on one zero, their energies agreed within 0.13 meV per atom in nine of ten, but about one magnetic run in fifty ended in another state."}, "notes": ["The moments are spins alone, and a site's is that within a sphere whose radius is about 0.4 of its atom's shortest bond.", "A label such as Cu1 counts that element's sites, in the structure's order."], "caution": "Some of these results are doubtful; see the notes after them.", "structure": {"cell": {"a": 3.962, "c": 12.438}, "sites": [["La", "1a", 0, 0, 0], ["La", "1a", 0, 0, 0.3019], ["La", "1b", 0.5, 0.5, 0.5097], ["Gd", "1b", 0.5, 0.5, 0.8026], ["Cu", "1a", 0, 0, 0.663], ["Cu", "1b", 0.5, 0.5, 0.1508], ["O", "2c", 0.5, 0, 0.1506], ["O", "2c", 0.5, 0, 0.4055], ["O", "2c", 0.5, 0, 0.661], ["O", "2c", 0.5, 0, 0.896]], "relaxed_in": "r²SCAN", "starting_structure": "a guess, made by putting other elements into another crystal's structure, and relaxing or resizing it with learned potentials"}, "values": {"magnetic_order": "antiferromagnetic", "kind_of_order_is_decided_in_this_method": false, "net_moment_μB_per_formula_unit": 0.0, "site_moments_μB": {"Gd": [6.86, -6.86], "Cu1": [0.48, -0.48], "Cu2": [0.47, -0.47]}, "list_of_orders": [{"order": "the ground state's order (spins opposed in all of the Cu1–Cu1 pairs at 3.96 Å, all of the Cu2–Cu2 pairs at 3.96 Å, all of the Gd–Gd pairs at 3.96 Å and none of the Cu2–Gd pairs at 4.33 Å)", "energy_meV_per_magnetic_atom": -103}, {"order": "spins opposed in all of the Cu1–Cu1 pairs at 3.96 Å, all of the Cu2–Cu2 pairs at 3.96 Å, all of the Gd–Gd pairs at 3.96 Å and all of the Cu2–Gd pairs at 4.33 Å", "energy_meV_per_magnetic_atom": -103}, {"order": "another order (0.1 μB on Cu)", "energy_meV_per_magnetic_atom": -2.5}, {"order": "parallel spins (no moment on Cu)", "energy_meV_per_magnetic_atom": 0}]}, "ground_state": {"method": "r²SCAN", "program": "dft", "energy_above_hull_meV_per_atom": 6}, "notes_on_the_results": {"notes": ["By their coarse meshes of k-points, the list's energies can be several meV off.", "The magnetic order is undecided, since the states that were compared may fill their orbitals differently. The values are for the one that ends lowest. Spins are opposed in all of the Gd–Gd pairs at 3.96 Å and in none at 5.60 Å. The spins form alternating (110) layers, 2.8 Å apart. The pairs of Cu spins that O bridges at over 140° are Cu–O–Cu at 3.96 Å (179 to 180°), all opposed.", "This is the lowest state found from 17 collinear starts. The list's distances and energies, per Gd, are from rougher runs with fewer k-points, on the structure relaxed from parallel spins. With the two compared states relaxed and with the full k-points, this state lies 86 meV per Gd below parallel spins. The list leaves out further states, from +29 up.", "The starting structure's symmetry leaves electrons in a partly filled degenerate level, which this order's lower symmetry splits. Parallel spins weren't found with it split alike, so the difference between the two isn't a coupling of spins alone.", "Without a U, the gap in r²SCAN of a compound with moments on an open d shell can be several times too narrow."]}}